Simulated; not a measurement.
{"series": "Wet etching by water, helped by H₃PO₄, with 3 further water molecules: Si(NH₂)–NHSiH₃, with NH₂ or NHSiH₃ on the centre", "what_changes": "the number of NHSiH₃ groups on the centre", "about": "These values are gathered from the members' own records, and the series may have further members that aren't given here. A pair of members is compared in the methods that have both. The methods disagree on it if two put it in opposite orders, each by more than any stated margin, and it's otherwise too close to tell if one is within that margin. Signs are counted likewise. A percentage is null where the mean size is within the margin. Agreement between methods doesn't show that they're right.", "quantities": [{"quantity": "the free-energy barrier at 25 °C, in kJ/mol, as the largest rise from the separate reactants, their complex or an intermediate", "methods_and_checks": ["Each cluster is a free molecule, whose name gives the bond that breaks after a dash, or as atoms 1 and 2 of its SMILES, and one step's rate isn't a film's etch rate. The functionals' values are def2-TZVPD single points by PySCF 2.15.1, in SMD water unless another continuum is named, on B3LYP-D4's structures, which a learned potential proposed, and with B3LYP-D4's vibrations. Any CCSD(T) is Psi4 1.11's DLPNO, with MP2's correction to the basis limit and ωB97M-V's solvation. The separate reactants are the cluster alone, and the etchant with its waters, each at 1 mol/L but for water, which is pure. Every method's barrier is along the path whose top is the lowest found by ωB97M-V, though it may start from a minimum beside that path, and every method's highest free energy is on that same path, which needn't be the lowest by the other methods. These calculations missed their check against measurements. ωB97M-V's barriers are 13 kJ/mol (17%) off on average for molecules in water, and order 49 of 53 clearly different pairs rightly, but its differences are about as far off as the measured ones are large. Against films' etch rates it's 27 kJ/mol (30%) off for Si, Ge and their compounds, and 44 (54%) too low for metals' oxides. It orders only 24 of 35 clear pairs of films rightly, and wrongly makes nitride faster than silica in dilute HF, and Ge slower than Si in H₂O₂.", "Water's own path also runs in such a bath, so a barrier above water's doesn't mean that this etchant slows the step."]}, {"quantity": "the path's highest free energy above the separate reactants at 25 °C, in kJ/mol", "methods_and_checks": ["Each cluster is a free molecule, whose name gives the bond that breaks after a dash, or as atoms 1 and 2 of its SMILES, and one step's rate isn't a film's etch rate. The functionals' values are def2-TZVPD single points by PySCF 2.15.1, in SMD water unless another continuum is named, on B3LYP-D4's structures, which a learned potential proposed, and with B3LYP-D4's vibrations. Any CCSD(T) is Psi4 1.11's DLPNO, with MP2's correction to the basis limit and ωB97M-V's solvation. The separate reactants are the cluster alone, and the etchant with its waters, each at 1 mol/L but for water, which is pure. Every method's barrier is along the path whose top is the lowest found by ωB97M-V, though it may start from a minimum beside that path, and every method's highest free energy is on that same path, which needn't be the lowest by the other methods. These calculations missed their check against measurements. ωB97M-V's barriers are 13 kJ/mol (17%) off on average for molecules in water, and order 49 of 53 clearly different pairs rightly, but its differences are about as far off as the measured ones are large. Against films' etch rates it's 27 kJ/mol (30%) off for Si, Ge and their compounds, and 44 (54%) too low for metals' oxides. It orders only 24 of 35 clear pairs of films rightly, and wrongly makes nitride faster than silica in dilute HF, and Ge slower than Si in H₂O₂.", "Water's own path also runs in such a bath, so a barrier above water's doesn't mean that this etchant slows the step."], "members": [{"member": "Si(NH₂)₃–NHSiH₃", "ωB97M-V": 5.1, "PBE0-D3(BJ)": 2.6, "r²SCAN-D4": 1.7, "LC-ωPBE-D3(BJ)": -1.5, "ωB97M-V in C-PCM": 17.1}, {"member": "Si(NHSiH₃)(NH₂)₂–NHSiH₃", "ωB97M-V": 17.4, "PBE0-D3(BJ)": 15.5, "r²SCAN-D4": 14.6, "LC-ωPBE-D3(BJ)": 14.6, "ωB97M-V in C-PCM": 30.2}], "agreement": {"margin": 4.0, "all methods": {"on_each_member's_sign": {"agree": 1, "disagree": 0, "too_close_to_tell": 1}, "on_each_pair's_order": {"agree": 1, "disagree": 0}}, "PBE0-D3(BJ) against ωB97M-V": {"on_each_member's_sign": {"agree": 1, "disagree": 0, "too_close_to_tell": 1}, "on_each_pair's_order": {"agree": 1, "disagree": 0}, "mean_difference": -2.2, "mean_absolute_difference_as_percent_of_the_mean_size": 19.6, "mean_absolute_difference_in_changes_between_members_as_percent_of_their_mean_size": 4.9}, "r²SCAN-D4 against ωB97M-V": {"on_each_member's_sign": {"agree": 1, "disagree": 0, "too_close_to_tell": 1}, "on_each_pair's_order": {"agree": 1, "disagree": 0}, "mean_difference": -3.1, "mean_absolute_difference_as_percent_of_the_mean_size": 27.6, "mean_absolute_difference_in_changes_between_members_as_percent_of_their_mean_size": 4.9}, "LC-ωPBE-D3(BJ) against ωB97M-V": {"on_each_member's_sign": {"agree": 1, "disagree": 0, "too_close_to_tell": 1}, "on_each_pair's_order": {"agree": 1, "disagree": 0}, "mean_difference": -4.7, "mean_absolute_difference_as_percent_of_the_mean_size": 41.8, "mean_absolute_difference_in_changes_between_members_as_percent_of_their_mean_size": 30.9}, "ωB97M-V in C-PCM against ωB97M-V": {"on_each_member's_sign": {"agree": 2, "disagree": 0}, "on_each_pair's_order": {"agree": 1, "disagree": 0}, "mean_difference": 12.4, "mean_absolute_difference_as_percent_of_the_mean_size": 110.2, "mean_absolute_difference_in_changes_between_members_as_percent_of_their_mean_size": 6.5}}}]}